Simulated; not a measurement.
{"series": "Clusters of 5 atoms on α-cristobalite SiO₂(101) with 4.9 Si–CH₃ per nm²", "what_changes": "the metal", "about": "These values are gathered from the members' own records, and the series may have further members that aren't given here. A pair of members is compared in the methods that have both. The methods disagree on it if two put it in opposite orders, each by more than any stated margin, and it's otherwise too close to tell if one is within that margin. Signs are counted likewise. A percentage is null where the mean size is within the margin. Agreement between methods doesn't show that they're right.", "quantities": [{"quantity": "binding per atom, against lone adatoms, in eV", "methods_and_checks": ["Slab DFT in our DFT code, on the lowest flat and heaped clusters that a search with learned potentials and DFT found. Each semilocal method relaxed those, and any hybrid's or VASP's values are single points. A positive binding is a gain. One that breaks or much stretches a bond of the slab counts as reacted, and is used only where no other was found, or where most clusters react. A cluster is heaped if an atom sits on top of others, or stands over 1.2 Å above one and clearly further from the slab, so an upright one counts. Any other is called flat, and can be tilted, puckered or even three-dimensional. Either may be a saddle. This method missed our own marks against measurements. In r²SCAN+rVV10, dimers' binding on metals had a median error of 47% (0.09 eV; always guessing the measured median gives 34%), too strong in 6 of 14, with the right sign in 10 of 11 changes over 0.1 eV. Lone atoms' binding, nearly all on metals, had a median error of 26% (0.53 eV; always guessing the measured median gives 15%), too strong in 21 of 26, with the right sign in 48 of 62 changes over 0.1 eV. Whether the flat cluster of six is the lower gave the observed wetting in 50 of 59 pairs, and wrongly said 'wets' in 9 and 'does not wet' in 0, while guessing that metals alone are wetted gets 50. No nitride, silica or passivated face was among these. The search can miss a form's lowest cluster, and the slab, its mesh or a sheet's cell can be too small. A search of twice the effort from another seed, on 25 random pairs whose surface mostly stays intact, ended over 0.1 eV lower for 8 of 129 structures and as much higher for 1 (by at most 1.2 eV, or 11% of that one's binding against free atoms). It found 6 forms that the first hadn't, and missed 3. With a denser mesh (and a metal one layer thicker) or a wider sheet, the binding per atom of 12 clusters of four against free atoms moved by at most 0.09 eV (2%). Heaped less flat moved by at most 0.11 eV (10% of its mean size), but for one case whose new search missed the lowest heap, by 2.0 eV."], "members": [{"member": "Co", "note": "Its flat form's atoms differ in height by 1.0 Å, so that form isn't a level layer. A reacted structure lies 0.9 eV lower in r²SCAN+rVV10. Its own record lists doubts.", "r²SCAN+rVV10": 1.77, "PBEsol": 2.6, "rev-vdW-DF2": 2.25}, {"member": "Cu", "r²SCAN+rVV10": 1.63, "PBEsol": 1.75, "rev-vdW-DF2": 1.58}, {"member": "Mo", "note": "Its own record lists doubts.", "r²SCAN+rVV10": 2.29, "PBEsol": 3.61, "rev-vdW-DF2": 3.25}, {"member": "Rh", "note": "A reacted structure lies 0.5 eV lower in r²SCAN+rVV10. Its own record lists doubts.", "r²SCAN+rVV10": 1.41, "PBEsol": 1.3, "rev-vdW-DF2": 1.61}, {"member": "Ru", "note": "Its own record lists doubts.", "r²SCAN+rVV10": 2.45, "PBEsol": 2.75, "rev-vdW-DF2": 2.93}, {"member": "W", "note": "A reacted structure lies 1.5 eV lower in r²SCAN+rVV10. Its own record lists doubts.", "r²SCAN+rVV10": 3.83, "PBEsol": 4.85, "rev-vdW-DF2": 4.53}], "agreement": {"margin": 0.04, "all methods": {"on_each_member's_sign": {"agree": 6, "disagree": 0}, "on_each_pair's_order": {"agree": 13, "disagree": 1, "too_close_to_tell": 1}}, "PBEsol against r²SCAN+rVV10": {"on_each_member's_sign": {"agree": 6, "disagree": 0}, "on_each_pair's_order": {"agree": 14, "disagree": 1}, "mean_difference": 0.58, "mean_absolute_difference_as_percent_of_the_mean_size": 27.7, "mean_absolute_difference_in_changes_between_members_as_percent_of_their_mean_size": 68.8}, "rev-vdW-DF2 against r²SCAN+rVV10": {"on_each_member's_sign": {"agree": 6, "disagree": 0}, "on_each_pair's_order": {"agree": 13, "disagree": 1, "too_close_to_tell": 1}, "mean_difference": 0.462, "mean_absolute_difference_as_percent_of_the_mean_size": 21.4, "mean_absolute_difference_in_changes_between_members_as_percent_of_their_mean_size": 43.4}}}, {"quantity": "energy per atom over the bulk metal, in eV", "methods_and_checks": ["Slab DFT in our DFT code, on the lowest flat and heaped clusters that a search with learned potentials and DFT found. Each semilocal method relaxed those, and any hybrid's or VASP's values are single points. A positive binding is a gain. One that breaks or much stretches a bond of the slab counts as reacted, and is used only where no other was found, or where most clusters react. A cluster is heaped if an atom sits on top of others, or stands over 1.2 Å above one and clearly further from the slab, so an upright one counts. Any other is called flat, and can be tilted, puckered or even three-dimensional. Either may be a saddle. This method missed our own marks against measurements. In r²SCAN+rVV10, dimers' binding on metals had a median error of 47% (0.09 eV; always guessing the measured median gives 34%), too strong in 6 of 14, with the right sign in 10 of 11 changes over 0.1 eV. Lone atoms' binding, nearly all on metals, had a median error of 26% (0.53 eV; always guessing the measured median gives 15%), too strong in 21 of 26, with the right sign in 48 of 62 changes over 0.1 eV. Whether the flat cluster of six is the lower gave the observed wetting in 50 of 59 pairs, and wrongly said 'wets' in 9 and 'does not wet' in 0, while guessing that metals alone are wetted gets 50. No nitride, silica or passivated face was among these. The search can miss a form's lowest cluster, and the slab, its mesh or a sheet's cell can be too small. A search of twice the effort from another seed, on 25 random pairs whose surface mostly stays intact, ended over 0.1 eV lower for 8 of 129 structures and as much higher for 1 (by at most 1.2 eV, or 11% of that one's binding against free atoms). It found 6 forms that the first hadn't, and missed 3. With a denser mesh (and a metal one layer thicker) or a wider sheet, the binding per atom of 12 clusters of four against free atoms moved by at most 0.09 eV (2%). Heaped less flat moved by at most 0.11 eV (10% of its mean size), but for one case whose new search missed the lowest heap, by 2.0 eV."], "members": [{"member": "Co", "note": "Its flat form's atoms differ in height by 1.0 Å, so that form isn't a level layer. A reacted structure lies 0.9 eV lower in r²SCAN+rVV10. Its own record lists doubts.", "r²SCAN+rVV10": 2.58, "PBEsol": 2.76, "rev-vdW-DF2": 2.58}, {"member": "Cu", "r²SCAN+rVV10": 2.02, "PBEsol": 1.98, "rev-vdW-DF2": 1.76}, {"member": "Mo", "note": "Its own record lists doubts.", "r²SCAN+rVV10": 3.45, "PBEsol": 3.38, "rev-vdW-DF2": 3.29}, {"member": "Rh", "note": "A reacted structure lies 0.5 eV lower in r²SCAN+rVV10. Its own record lists doubts.", "r²SCAN+rVV10": 2.83, "PBEsol": 2.92, "rev-vdW-DF2": 2.79}, {"member": "Ru", "note": "Its own record lists doubts.", "r²SCAN+rVV10": 3.42, "PBEsol": 3.44, "rev-vdW-DF2": 3.31}, {"member": "W", "note": "A reacted structure lies 1.5 eV lower in r²SCAN+rVV10. Its own record lists doubts.", "r²SCAN+rVV10": 4.19, "PBEsol": 4.07, "rev-vdW-DF2": 3.9}], "agreement": {"margin": 0.04, "all methods": {"on_each_member's_sign": {"agree": 6, "disagree": 0}, "on_each_pair's_order": {"agree": 14, "disagree": 0, "too_close_to_tell": 1}}, "PBEsol against r²SCAN+rVV10": {"on_each_member's_sign": {"agree": 6, "disagree": 0}, "on_each_pair's_order": {"agree": 14, "disagree": 0, "too_close_to_tell": 1}, "mean_difference": 0.01, "mean_absolute_difference_as_percent_of_the_mean_size": 2.8, "mean_absolute_difference_in_changes_between_members_as_percent_of_their_mean_size": 14.5}, "rev-vdW-DF2 against r²SCAN+rVV10": {"on_each_member's_sign": {"agree": 6, "disagree": 0}, "on_each_pair's_order": {"agree": 14, "disagree": 0, "too_close_to_tell": 1}, "mean_difference": -0.143, "mean_absolute_difference_as_percent_of_the_mean_size": 4.7, "mean_absolute_difference_in_changes_between_members_as_percent_of_their_mean_size": 15.4}}}]}